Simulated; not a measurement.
{"series": "Co at the grain boundaries of Rh (fcc)", "what_changes": "the boundary", "about": "These values are gathered from the members' own records, and the series may have further members that aren't given here. A pair of members is compared in the methods that have both. The methods disagree on it if two put it in opposite orders, each by more than any stated margin, and it's otherwise too close to tell if one is within that margin. Signs are counted likewise. A percentage is null where the mean size is within the margin. Agreement between methods doesn't show that they're right.", "quantities": [{"quantity": "segregation energy, in eV: the guest's lowest form at the boundary less its lowest in the bulk, so negative where it's bound", "methods_and_checks": ["r²SCAN relaxations, from a learned potential's search, with the other methods as single points on those structures, scaled to their own lattices. They're at 0 K, with one guest in a small periodic cell. In our tests on 14 cases in metals, twice the area moved the lowest segregation energy by 0.04 eV on average (6% of the mean size, and at most 0.20 eV), and the change in the work of separation by 0.05 eV on average (5% of the mean size, and at most 0.39 eV). Harder searches on other potentials found a form over 0.05 eV lower, in the bulk or at the boundary, in none of 40 random cases, and on the faces in 1 of 40. This sort missed its lab check, of segregation energies in metals. Differences between guests' enthalpies in one metal were off by 0.43 eV, or 139% of their measured size. The median of three of our higher-energy boundaries stood for a polycrystal. Ours is the lowest site's energy at 0 K, while a measurement is made hot, and averages over many sites."], "members": [{"member": "Σ3 (111)[1-10] symmetric tilt boundary", "r²SCAN": -0.06, "PBEsol": -0.07, "RPBE": -0.07}, {"member": "Σ11 (113)[1-10] symmetric tilt boundary", "r²SCAN": -0.09, "PBEsol": -0.09, "RPBE": -0.08}, {"member": "Σ3 (112)[1-10] symmetric tilt boundary", "r²SCAN": -0.12, "PBEsol": -0.16, "RPBE": -0.11}, {"member": "Σ9 (221)[1-10] symmetric tilt boundary", "r²SCAN": -0.09, "PBEsol": -0.17, "RPBE": -0.11}, {"member": "Σ5 (001) twist boundary", "r²SCAN": -0.15, "PBEsol": -0.14, "RPBE": -0.11}, {"member": "Σ9 (114)[1-10] symmetric tilt boundary", "r²SCAN": -0.19, "PBEsol": -0.18, "RPBE": -0.15}, {"member": "Σ7 (321)[-111] symmetric tilt boundary", "r²SCAN": -0.22, "PBEsol": -0.33, "RPBE": -0.23}, {"member": "Σ5 (210)[001] symmetric tilt boundary", "r²SCAN": -0.26, "PBEsol": -0.27, "RPBE": -0.21}, {"member": "Σ5 (310)[001] symmetric tilt boundary", "r²SCAN": -0.13, "PBEsol": -0.19, "RPBE": -0.13}], "agreement": {"margin": 0.05, "PBEsol against r²SCAN": {"on_each_member's_sign": {"agree": 9, "disagree": 0}, "on_each_pair's_order": {"agree": 18, "disagree": 0, "too_close_to_tell": 18}, "mean_difference": -0.0322, "mean_absolute_difference_as_percent_of_the_mean_size": 25.2, "mean_absolute_difference_in_changes_between_members_as_percent_of_their_mean_size": 63.4}, "RPBE against r²SCAN": {"on_each_member's_sign": {"agree": 9, "disagree": 0}, "on_each_pair's_order": {"agree": 16, "disagree": 0, "too_close_to_tell": 20}, "mean_difference": 0.0122, "mean_absolute_difference_as_percent_of_the_mean_size": 14.5, "mean_absolute_difference_in_changes_between_members_as_percent_of_their_mean_size": 38.0}}}, {"quantity": "change in the ideal work of separation, in eV for each guest, when the boundary is parted into two free faces, with the guest in its lowest form on or just under either face", "methods_and_checks": ["r²SCAN relaxations, from a learned potential's search, with the other methods as single points on those structures, scaled to their own lattices. They're at 0 K, with one guest in a small periodic cell. In our tests on 14 cases in metals, twice the area moved the lowest segregation energy by 0.04 eV on average (6% of the mean size, and at most 0.20 eV), and the change in the work of separation by 0.05 eV on average (5% of the mean size, and at most 0.39 eV). Harder searches on other potentials found a form over 0.05 eV lower, in the bulk or at the boundary, in none of 40 random cases, and on the faces in 1 of 40. This sort passed its lab check, of the sign of a guest's effect on cohesion in metals. Most of those measurements are loose, and the size of the change is unchecked."], "members": [{"member": "Σ3 (111)[1-10] symmetric tilt boundary", "note": "In r²SCAN, on the faces, the cell without the guest is magnetic, which may be an artefact.", "r²SCAN": -0.2, "PBEsol": -0.08, "RPBE": -0.12}, {"member": "Σ11 (113)[1-10] symmetric tilt boundary", "r²SCAN": -0.14, "PBEsol": -0.07, "RPBE": -0.07}, {"member": "Σ3 (112)[1-10] symmetric tilt boundary", "r²SCAN": -0.16, "PBEsol": -0.04, "RPBE": -0.08}, {"member": "Σ9 (221)[1-10] symmetric tilt boundary", "note": "In r²SCAN, on the faces, the cell without the guest is magnetic, which may be an artefact.", "r²SCAN": -0.21, "PBEsol": 0.01, "RPBE": -0.02}, {"member": "Σ5 (001) twist boundary", "r²SCAN": -0.04, "PBEsol": 0.04, "RPBE": 0.0}, {"member": "Σ9 (114)[1-10] symmetric tilt boundary", "note": "In r²SCAN, on the faces, the cell without the guest is magnetic, which may be an artefact. So its faces are metastable, and the value of a guest that disturbs them is unsure by up to about 0.5 eV.", "r²SCAN": -0.2, "PBEsol": -0.05, "RPBE": -0.1}, {"member": "Σ7 (321)[-111] symmetric tilt boundary", "note": "In r²SCAN, on the faces, the cell without the guest is magnetic, which may be an artefact.", "r²SCAN": -0.2, "PBEsol": 0.08, "RPBE": 0.04}, {"member": "Σ5 (210)[001] symmetric tilt boundary", "note": "In r²SCAN, on the faces, the cell without the guest is magnetic, which may be an artefact.", "r²SCAN": -0.17, "PBEsol": 0.05, "RPBE": 0.04}, {"member": "Σ5 (310)[001] symmetric tilt boundary", "r²SCAN": -0.27, "PBEsol": -0.02, "RPBE": -0.02}], "agreement": {"margin": 0.05, "PBEsol against r²SCAN": {"on_each_member's_sign": {"agree": 2, "disagree": 1, "too_close_to_tell": 6}, "on_each_pair's_order": {"agree": 7, "disagree": 3, "too_close_to_tell": 26}, "mean_difference": 0.168, "mean_absolute_difference_as_percent_of_the_mean_size": 95.0, "mean_absolute_difference_in_changes_between_members_as_percent_of_their_mean_size": 133.1}, "RPBE against r²SCAN": {"on_each_member's_sign": {"agree": 4, "disagree": 0, "too_close_to_tell": 5}, "on_each_pair's_order": {"agree": 6, "disagree": 4, "too_close_to_tell": 26}, "mean_difference": 0.14, "mean_absolute_difference_as_percent_of_the_mean_size": 79.2, "mean_absolute_difference_in_changes_between_members_as_percent_of_their_mean_size": 138.7}}}]}